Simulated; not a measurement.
{"material": "P2₁2₁2₁ ZnO₂H₂(101) on Ia-3 In₂O₃(100)", "family": "junctions of semiconductors and insulators", "design": {"substrate": "In2O3", "film": "ZnO2H2", "fit": 1}, "method": "One abrupt interface between two stoichiometric slabs in vacuum, at 0 K, with the film strained to the substrate. Indices are on the axes of each space group's standard setting. Each crystal was relaxed beforehand in r²SCAN+rVV10 in VASP. The learned potential PET-MAD ranked its faces and endings, and with D3 chose the arrangement, and but for magnetic metals and some other magnets set the film's thinning and inner displacements and each slab's far face, which DFT holds as they are. r²SCAN+rVV10 in our DFT code (PAW, 480 eV, dipole correction) relaxed up to 6 Å on each side of the interface, and the same atoms of each slab alone, for up to three pairs of endings. The values are those of the pair with the highest work of separation less the cost of its two cuts, which is the potential's less what the bare slabs gain in DFT. That pair's bare substrate is then looked up in a table, made once beforehand, of the slabs that this library's calculations relaxed for the same cut of that face. The lowest in the same cell and on the same k-mesh is taken, unless one on another mesh, or in a smaller cell that tiles this one, is clearly lower. Any with more paired anions is passed over. The table's slab is run as it stands, in this cell and on this k-mesh, and here it's 0.41 J/m² lower than the search's own. So the work of separation, the substrate's bare levels and the dipole are that slab's. The bare film is the search's own, and may not be its lowest. The field that carries the joined cell's band edges to the interface is still fitted with the search's own slab. Band edges are those of the unstrained bulk crystals in HSE06, plus any spin–orbit shift, lined up by the atoms' potentials in each slab's middle, and followed to the interface along any field there. The spin–orbit shifts of In₂O₃ and ZnO₂H₂ are from r²SCAN in VASP.", "check_against_measurements": {"summary": "The valence offsets were compared with published measurements on 103 pairs, whatever face was measured, and the conduction offsets on 40, many of them derived from measured gaps. They were 0.91 and 0.93 eV off (root mean square). Half of the valence offsets were within 0.38 eV, but 19 missed by over 1 eV, and the worst by 3.9 eV. Sorted afterwards, those with a face that is said to be made neutral by a partly filled plane, or with a warning of a field, did no better than predicting no change, and those with a gap of over 6 eV were about 1.2 eV off. The work and the dipole are unchecked. About a fifth of the library was added after this comparison: most of its magnets, ordered alloys and semimetals, every crystal of over 24 atoms, and those with Pr, Nd or a noble gas.", "properties": {"valence offset": {"bar": "missed, with a mean error in a change of 0.92 eV, against a bar of 0.35 and 1.76 for predicting no change", "least_change_taken_as_resolved": "0.95 eV"}, "conduction offset": {"bar": "missed, with a mean error in a change of 0.70 eV, against a bar of 0.35 and 1.42 for predicting no change", "least_change_taken_as_resolved": "0.95 eV"}}}, "warnings": ["Only those faces of In₂O₃ that have small cells were tried, so it may have one of lower energy.", "Nothing tests how far the two crystals would react in time, or whether this interface could be grown. Other faces, endings or oxygen contents can give very different values."], "caution": "Some of these results are doubtful; see the notes after them.", "substrate": {"formula": "In2O3", "space_group": "Ia-3", "lattice_lengths_A": [10.15, 10.15, 10.15], "face": "(100)", "cells_in_the_ending": 1, "outer_planes_before_relaxing": "O, In₂ at 1.2 Å, In₂ at 1.5 Å, O₇ at 2.4 Å (the cut goes through a plane of O₈, and leaves it partly filled, with O)", "on_the_relaxed_bare_face": "each element's outermost atom lies at a depth of 0.0 Å for O and 1.2 Å for In", "hse06_gap_eV": 2.6, "r2scan_rvv10_gap_without_spin_orbit_coupling_eV": 1.61, "spin_orbit_coupling_included": true, "bare_ionisation_energy_eV": 8.24, "bare_electron_affinity_eV": 5.64}, "film": {"formula": "ZnO2H2", "space_group": "P2_12_12_1", "lattice_lengths_A": [4.765, 5.058, 8.44], "face": "(101)", "cells_in_the_ending": 1, "outer_planes_before_relaxing": "OH, H at 0.7 Å, H at 1.1 Å, ZnO₃H at 1.8 Å (the cut goes through a plane of OH₂, and leaves it partly filled, with OH)", "on_the_relaxed_bare_face": "each element's outermost atom lies at a depth of 0.0 Å for H, 0.8 Å for O and 2.1 Å for Zn", "note": "The lattice lengths are the unstrained crystal's, and the bare levels the strained film's.", "hse06_gap_eV": 4.92, "r2scan_rvv10_gap_without_spin_orbit_coupling_eV": 3.35, "spin_orbit_coupling_included": true, "bare_ionisation_energy_eV": 7.83, "bare_electron_affinity_eV": 2.91}, "fit": "2 cells of ZnO₂H₂(101) on 1 of In₂O₃(100), with [10-1] along [001], in 103.0 Å² and 360 atoms; the film is strained by +4.7% and +0.3% in the plane and −1.0% along its normal", "values": {"valence_offset_eV": -0.96, "conduction_offset_eV": 1.36, "work_of_separation_J_per_m2": 1.14, "shortest_distance_across_A": 1.58, "interface_dipole_eV": -1.37, "alignment": "straddling (type I), with the lower conduction edge in In₂O₃ and the higher valence edge in In₂O₃"}, "standard_errors": {"valence_offset_eV": 0.23, "conduction_offset_eV": 0.23, "work_of_separation_J_per_m2": 0.05, "shortest_distance_across_A": 0.14, "interface_dipole_eV": 0.14}, "definitions": {"valence_offset_eV": "The film's valence edge less the substrate's.", "conduction_offset_eV": "The film's conduction edge less the substrate's.", "work_of_separation_J_per_m2": "The energy to part the interface into two relaxed slabs, with the film still strained.", "shortest_distance_across_A": "The shortest distance between an atom of the substrate and one of the film.", "interface_dipole_eV": "How far joining raises the film's levels against the substrate's, from where a common vacuum level puts them.", "standard_errors": "Rough allowances for tied endings or joined cells, a field in a slab, charge in r²SCAN's bands or a semimetal's gap on the k-mesh. They aren't statistical, and leave out the method's own error."}, "search": ["the learned potential PET-MAD, with D3's dispersion, relaxed 96 placings of 2 pairs of endings, and has a work of separation of 1.42 J/m² for this one, against its own bare slabs", "In₂O₃ ends, before relaxing and in one cell of its face, in O, In₂ at 1.2 Å, In₂ at 1.5 Å, O₇ at 2.4 Å (the cut goes through a plane of O₈, and leaves it partly filled, with O)", "ZnO₂H₂ ends, before relaxing and in one cell of its face, in OH, H at 0.7 Å, H at 1.1 Å, ZnO₃H at 1.8 Å (the cut goes through a plane of OH₂, and leaves it partly filled, with OH)", "ZnO₂H₂ is chiral, and the search may have laid it in either hand"], "other_endings": ["with In₂O₃ ending in O₂, In₂ at 1.2 Å, In₂ at 1.5 Å, O₆ at 2.3 Å (the cut goes through a plane of O₈, and leaves it partly filled, with O₂), the search's own cells rank 0.16 J/m² behind in the same DFT, and that pair was taken no further", "another pair of endings ties with the first, in this ranking or in the potential's alone, so its values could have come first"], "bonding": "shortest distance across 1.58 Å (H–O, the film's atom first); contacts within 1.17 times their covalent radii and 0.7 Å of both atoms' shortest: Zn–O 1.9 per nm² at 1.88–1.91 Å, O–In 4.9 per nm² at 2.10–2.31 Å", "structure": {"cell_A": [[10.15, 0.0, 0.0], [0.0, 10.15, 0.0], [0.0, 0.0, 56.0]], "symbols": "O In In In In O O O O O O O O O O O In In In In In In In In O O O O O O O O O O O O In In In In In In In In O O O O O O O O O O O O In In In In In In In In O O O O O O O O O O O O In In In In In In In In O O O O O O O O O O O O In In In In In In In In O O O O O O O O O O O O In In In In In In In In O O O O O O O O O O O O In In In In In In In In O O O O O O O O O O O In In In In O H O H H O O Zn H O Zn Zn O H Zn O O H H O H H O H H O O Zn H O Zn Zn O H Zn O O H H O H H O H H O O Zn H O Zn Zn O H Zn O O H H O H H O H H O O Zn H O Zn Zn O H Zn O O H H O H H O H H O O Zn H O Zn Zn O H Zn O O H H O H H O H H O O Zn H O Zn Zn O H Zn O O H H O H H O H H O O Zn H O Zn Zn O H Zn O O H H O H H O H H O O Zn H O Zn Zn O H Zn O O H H O H H O H H O O Zn H O Zn Zn O H Zn O O H H O H H O H H O O Zn H O Zn Zn O H Zn O O H H O H", "substrate_atoms": 160, "positions_from_the_learned_potential_A": [[9.06, 6.18, 6.69], [4.91, 7.55, 8.22], [9.81, 7.58, 7.9], [2.46, 0.05, 8.43], [8.01, 5.12, 8.11], [1.59, 8.31, 8.34], [9.25, 3.57, 8.91], [6.76, 7.0, 8.45], [3.76, 1.6, 8.8], [3.71, 6.11, 9.0], [8.89, 9.05, 8.99], [6.85, 0.97, 8.99], [6.5, 4.15, 9.18], [1.1, 1.17, 9.44], [9.12, 6.37, 9.57], [4.01, 9.01, 9.3], [7.69, 7.78, 10.3], [7.72, 2.53, 10.02], [2.57, 2.4, 10.36], [2.56, 7.49, 10.25], [5.23, 0.53, 10.13], [10.04, 4.73, 10.44], [10.08, 9.92, 10.42], [5.19, 5.23, 10.33], [9.01, 1.28, 11.31], [3.97, 3.8, 11.24], [6.16, 8.99, 11.21], [1.17, 6.22, 11.25], [3.58, 1.02, 11.61], [1.59, 8.98, 11.5], [6.66, 6.25, 11.55], [8.54, 3.94, 11.68], [3.91, 6.59, 11.7], [6.3, 1.67, 11.67], [8.94, 8.68, 11.83], [1.24, 3.5, 11.61], [2.58, 5.07, 12.49], [7.54, 0.09, 12.48], [9.78, 2.54, 12.83], [0.34, 7.61, 12.81], [5.43, 7.64, 12.78], [4.77, 2.49, 12.83], [7.59, 5.09, 13.15], [2.55, 10.12, 13.14], [6.28, 3.51, 13.91], [3.87, 8.58, 13.91], [1.2, 1.57, 13.91], [8.95, 6.64, 13.91], [6.64, 9.04, 14.0], [8.58, 1.11, 14.0], [3.51, 3.96, 14.0], [1.57, 6.19, 14.0], [1.11, 8.95, 14.37], [6.19, 6.28, 14.37], [3.96, 1.2, 14.37], [9.04, 3.87, 14.37], [2.54, 2.54, 15.34], [2.54, 7.61, 15.34], [7.61, 7.61, 15.34], [7.61, 2.54, 15.34], [0.0, 5.42, 15.34], [5.08, 9.81, 15.34], [5.08, 4.73, 15.34], [0.0, 0.34, 15.34], [3.96, 6.28, 16.31], [9.04, 8.95, 16.31], [1.11, 3.87, 16.31], [6.19, 1.2, 16.31], [8.58, 6.19, 16.68], [6.64, 3.96, 16.68], [1.57, 1.11, 16.68], [3.51, 9.04, 16.68], [8.95, 1.57, 16.77], [1.2, 6.64, 16.77], [3.87, 3.51, 16.77], [6.28, 8.58, 16.77], [7.61, 0.0, 17.54], [2.54, 5.08, 17.54], [4.73, 7.61, 17.88], [5.42, 2.54, 17.88], [0.34, 2.54, 17.88], [9.81, 7.61, 17.88], [2.54, 0.0, 18.22], [7.61, 5.08, 18.22], [1.2, 8.58, 18.99], [8.95, 3.51, 18.99], [6.28, 6.64, 18.99], [3.87, 1.57, 18.99], [1.57, 3.96, 19.08], [3.51, 6.19, 19.08], [8.58, 9.04, 19.08], [6.64, 1.11, 19.08], [6.19, 3.87, 19.45], [1.11, 1.2, 19.45], [9.04, 6.28, 19.45], [3.96, 8.95, 19.45], [7.61, 7.61, 20.42], [7.61, 2.54, 20.42], [2.54, 2.54, 20.42], [2.54, 7.61, 20.42], [5.08, 0.34, 20.42], [0.0, 4.73, 20.42], [0.0, 9.81, 20.42], [5.08, 5.42, 20.42], [9.04, 1.2, 21.38], [3.96, 3.87, 21.38], [6.19, 8.95, 21.38], [1.11, 6.28, 21.38], [3.51, 1.11, 21.75], [1.57, 9.04, 21.75], [6.64, 6.19, 21.75], [8.58, 3.96, 21.75], [3.87, 6.64, 21.84], [6.28, 1.57, 21.84], [8.95, 8.58, 21.84], [1.2, 3.51, 21.84], [2.53, 5.07, 22.62], [7.6, 0.02, 22.61], [9.82, 2.53, 22.94], [0.35, 7.62, 22.95], [5.37, 7.67, 22.94], [4.71, 2.51, 22.94], [7.6, 5.09, 23.26], [2.56, 10.1, 23.29], [6.24, 3.54, 23.97], [3.83, 8.52, 24.16], [1.21, 1.5, 23.98], [8.93, 6.67, 24.2], [6.54, 9.16, 24.15], [8.58, 1.13, 24.18], [3.5, 3.9, 24.15], [1.56, 6.21, 24.12], [1.1, 8.93, 24.5], [6.19, 6.34, 24.47], [4.01, 1.12, 24.54], [9.03, 3.91, 24.46], [2.56, 2.38, 25.48], [2.45, 7.64, 25.64], [7.56, 7.76, 25.37], [7.57, 2.62, 25.39], [0.04, 5.41, 25.42], [4.9, 9.68, 25.69], [4.98, 4.85, 25.37], [0.04, 0.32, 25.46], [3.83, 6.18, 26.46], [9.01, 8.98, 26.36], [1.19, 3.84, 26.17], [6.06, 1.18, 26.64], [6.59, 4.13, 26.57], [1.37, 1.19, 26.81], [3.32, 9.05, 26.99], [8.69, 1.77, 27.0], [1.06, 6.62, 26.93], [3.78, 3.39, 27.0], [6.3, 8.51, 26.89], [7.62, 10.11, 27.38], [2.42, 5.05, 27.45], [5.55, 2.84, 27.79], [0.26, 2.73, 27.78], [1.59, 3.92, 29.0], [0.11, 3.42, 49.31], [0.63, 3.61, 48.53], [2.8, 2.25, 48.2], [0.06, 4.94, 47.83], [2.7, 1.98, 47.28], [9.83, 5.66, 47.23], [0.64, 2.22, 47.24], [3.67, 5.58, 47.09], [4.36, 4.9, 46.91], [5.9, 5.67, 46.16], [3.73, 3.22, 46.2], [5.54, 2.41, 45.78], [6.28, 3.05, 45.76], [9.29, 4.77, 45.64], [0.15, 3.1, 45.49], [7.27, 4.56, 45.47], [9.91, 2.41, 44.92], [1.75, 3.23, 44.82], [2.7, 3.33, 44.54], [7.12, 4.62, 44.5], [5.28, 2.19, 44.05], [9.6, 5.92, 44.05], [0.38, 5.8, 43.78], [2.42, 4.88, 43.69], [5.08, 2.02, 43.11], [2.06, 5.57, 43.09], [3.1, 2.14, 43.03], [6.08, 5.59, 42.86], [6.78, 4.92, 42.83], [8.54, 5.76, 42.43], [6.22, 3.23, 42.04], [7.96, 2.37, 41.64], [8.67, 3.05, 41.62], [1.49, 4.66, 41.44], [2.55, 3.04, 41.36], [9.68, 4.56, 41.35], [2.19, 2.36, 40.75], [4.21, 3.23, 40.69], [5.15, 3.35, 40.41], [9.47, 4.66, 40.39], [7.75, 2.13, 39.96], [1.91, 5.89, 39.95], [2.85, 5.77, 39.67], [4.87, 4.91, 39.59], [7.54, 2.02, 39.0], [4.5, 5.58, 38.98], [5.58, 2.13, 38.91], [8.53, 5.59, 38.75], [9.24, 4.92, 38.73], [0.84, 5.76, 38.32], [8.67, 3.23, 37.93], [0.27, 2.37, 37.53], [0.98, 3.05, 37.51], [3.94, 4.66, 37.33], [5.01, 3.04, 37.25], [1.98, 4.56, 37.24], [4.65, 2.36, 36.64], [6.66, 3.23, 36.58], [7.6, 3.35, 36.3], [1.77, 4.66, 36.28], [0.05, 2.13, 35.85], [4.37, 5.89, 35.85], [5.3, 5.77, 35.56], [7.32, 4.91, 35.49], [9.99, 2.02, 34.89], [6.96, 5.58, 34.88], [8.03, 2.13, 34.8], [0.83, 5.59, 34.64], [1.54, 4.92, 34.62], [3.29, 5.76, 34.21], [0.97, 3.23, 33.82], [2.76, 2.43, 33.61], [3.47, 3.11, 33.53], [6.39, 4.73, 33.21], [7.46, 3.11, 33.18], [4.43, 4.57, 33.13], [7.02, 2.4, 32.65], [9.16, 3.3, 32.45], [10.1, 3.45, 32.22], [4.2, 4.75, 32.19], [2.57, 2.05, 32.01], [6.72, 5.96, 31.69], [7.67, 5.89, 31.44], [9.76, 4.88, 31.42], [2.34, 1.89, 31.06], [9.39, 5.63, 30.89], [0.38, 2.06, 30.85], [3.26, 5.74, 30.4], [3.94, 5.04, 30.5], [5.62, 6.01, 30.03], [3.07, 3.33, 30.02], [5.05, 2.38, 29.8], [5.62, 2.98, 30.29], [8.57, 4.79, 29.36], [9.09, 2.9, 29.62], [6.64, 4.67, 29.0], [8.44, 2.25, 29.37], [6.72, 4.84, 28.01], [9.26, 5.03, 27.58], [9.93, 5.75, 27.71], [0.11, 8.5, 49.31], [0.63, 8.69, 48.53], [2.8, 7.32, 48.2], [0.06, 10.02, 47.83], [2.7, 7.06, 47.28], [9.83, 0.58, 47.23], [0.64, 7.3, 47.24], [3.67, 0.51, 47.09], [4.36, 9.98, 46.91], [5.9, 0.59, 46.16], [3.73, 8.3, 46.2], [5.54, 7.48, 45.78], [6.28, 8.13, 45.76], [9.29, 9.84, 45.64], [0.15, 8.18, 45.49], [7.27, 9.64, 45.47], [9.91, 7.49, 44.92], [1.75, 8.31, 44.82], [2.7, 8.4, 44.54], [7.12, 9.7, 44.5], [5.28, 7.26, 44.05], [9.6, 0.84, 44.05], [0.38, 0.73, 43.78], [2.42, 9.95, 43.69], [5.08, 7.1, 43.11], [2.06, 0.49, 43.09], [3.1, 7.21, 43.03], [6.08, 0.52, 42.86], [6.78, 9.99, 42.83], [8.54, 0.68, 42.43], [6.22, 8.3, 42.04], [7.96, 7.45, 41.64], [8.67, 8.12, 41.62], [1.49, 9.74, 41.44], [2.55, 8.11, 41.36], [9.68, 9.64, 41.35], [2.19, 7.44, 40.75], [4.21, 8.3, 40.69], [5.15, 8.43, 40.41], [9.47, 9.74, 40.39], [7.75, 7.2, 39.96], [1.91, 0.82, 39.95], [2.85, 0.69, 39.67], [4.87, 9.98, 39.59], [7.54, 7.1, 39.0], [4.5, 0.51, 38.98], [5.58, 7.21, 38.91], [8.53, 0.52, 38.75], [9.24, 9.99, 38.73], [0.84, 0.68, 38.32], [8.67, 8.3, 37.93], [0.27, 7.45, 37.53], [0.98, 8.12, 37.51], [3.94, 9.74, 37.33], [5.01, 8.11, 37.25], [1.98, 9.64, 37.24], [4.65, 7.44, 36.64], [6.66, 8.3, 36.58], [7.6, 8.43, 36.3], [1.77, 9.74, 36.28], [0.05, 7.2, 35.85], [4.37, 0.82, 35.85], [5.3, 0.69, 35.56], [7.32, 9.98, 35.49], [9.99, 7.1, 34.89], [6.96, 0.51, 34.88], [8.03, 7.21, 34.8], [0.83, 0.52, 34.64], [1.54, 9.99, 34.62], [3.29, 0.68, 34.21], [0.97, 8.3, 33.82], [2.7, 7.42, 33.41], [3.4, 8.09, 33.39], [6.32, 9.7, 33.28], [7.43, 8.12, 33.16], [4.35, 9.59, 33.13], [7.02, 7.43, 32.58], [9.27, 8.05, 32.31], [0.04, 8.25, 32.06], [4.1, 9.61, 32.18], [2.74, 7.63, 30.92], [6.61, 0.92, 31.91], [7.58, 0.84, 31.71], [9.49, 0.22, 32.36], [2.41, 7.3, 30.08], [9.2, 0.68, 31.57], [0.52, 7.01, 30.46], [3.21, 0.37, 30.42], [3.88, 9.82, 30.3], [5.6, 0.48, 30.35], [3.57, 8.48, 28.78], [5.38, 7.67, 29.14], [5.77, 7.79, 28.21], [9.41, 9.55, 30.14], [9.48, 7.91, 29.18], [7.22, 9.83, 29.46], [9.85, 8.05, 28.28], [6.86, 8.92, 29.37], [0.42, 0.66, 29.24], [1.05, 0.42, 28.53]], "relaxed_positions_A": [[9.06, 6.18, 6.69], [4.91, 7.55, 8.22], [9.81, 7.58, 7.9], [2.46, 0.05, 8.43], [8.01, 5.12, 8.11], [1.59, 8.31, 8.34], [9.25, 3.57, 8.91], [6.76, 7.0, 8.45], [3.76, 1.6, 8.8], [3.71, 6.11, 9.0], [8.89, 9.05, 8.99], [6.85, 0.97, 8.99], [6.5, 4.15, 9.18], [1.1, 1.17, 9.44], [9.12, 6.37, 9.57], [4.01, 9.01, 9.3], [7.69, 7.78, 10.3], [7.72, 2.53, 10.02], [2.57, 2.4, 10.36], [2.56, 7.49, 10.25], [5.23, 0.53, 10.13], [10.04, 4.73, 10.44], [10.08, 9.92, 10.42], [5.19, 5.23, 10.33], [9.01, 1.28, 11.31], [3.97, 3.8, 11.24], [6.16, 8.99, 11.21], [1.17, 6.22, 11.25], [3.58, 1.02, 11.61], [1.59, 8.98, 11.5], [6.66, 6.25, 11.55], [8.54, 3.94, 11.68], [3.91, 6.59, 11.7], [6.3, 1.67, 11.67], [8.94, 8.68, 11.83], [1.24, 3.5, 11.61], [2.58, 5.07, 12.49], [7.54, 0.09, 12.48], [9.78, 2.54, 12.83], [0.34, 7.61, 12.81], [5.43, 7.64, 12.78], [4.77, 2.49, 12.83], [7.59, 5.09, 13.15], [2.55, 10.12, 13.14], [6.28, 3.51, 13.91], [3.87, 8.58, 13.91], [1.2, 1.57, 13.91], [8.95, 6.64, 13.91], [6.64, 9.04, 14.0], [8.58, 1.11, 14.0], [3.51, 3.96, 14.0], [1.57, 6.19, 14.0], [1.11, 8.95, 14.37], [6.19, 6.28, 14.37], [3.96, 1.2, 14.37], [9.04, 3.87, 14.37], [2.54, 2.54, 15.34], [2.54, 7.61, 15.34], [7.61, 7.61, 15.34], [7.61, 2.54, 15.34], [0.0, 5.42, 15.34], [5.08, 9.81, 15.34], [5.08, 4.73, 15.34], [0.0, 0.34, 15.34], [3.96, 6.28, 16.31], [9.04, 8.95, 16.31], [1.11, 3.87, 16.31], [6.19, 1.2, 16.31], [8.58, 6.19, 16.68], [6.64, 3.96, 16.68], [1.57, 1.11, 16.68], [3.51, 9.04, 16.68], [8.95, 1.57, 16.77], [1.2, 6.64, 16.77], [3.87, 3.51, 16.77], [6.28, 8.58, 16.77], [7.61, 0.0, 17.54], [2.54, 5.08, 17.54], [4.73, 7.61, 17.88], [5.42, 2.54, 17.88], [0.34, 2.54, 17.88], [9.81, 7.61, 17.88], [2.54, 0.0, 18.22], [7.61, 5.08, 18.22], [1.2, 8.58, 18.99], [8.95, 3.51, 18.99], [6.28, 6.64, 18.99], [3.87, 1.57, 18.99], [1.57, 3.96, 19.08], [3.51, 6.19, 19.08], [8.58, 9.04, 19.08], [6.64, 1.11, 19.08], [6.19, 3.87, 19.45], [1.11, 1.2, 19.45], [9.04, 6.28, 19.45], [3.96, 8.95, 19.45], [7.61, 7.61, 20.42], [7.61, 2.54, 20.42], [2.54, 2.54, 20.42], [2.54, 7.61, 20.42], [5.08, 0.34, 20.42], [0.0, 4.73, 20.42], [0.0, 9.81, 20.42], [5.08, 5.42, 20.42], [9.04, 1.2, 21.38], [3.96, 3.87, 21.38], [6.19, 8.95, 21.38], [1.11, 6.28, 21.38], [3.51, 1.11, 21.75], [1.57, 9.04, 21.75], [6.64, 6.19, 21.75], [8.58, 3.96, 21.75], [3.87, 6.64, 21.84], [6.28, 1.57, 21.84], [8.95, 8.58, 21.84], [1.2, 3.51, 21.84], [2.53, 5.07, 22.61], [7.59, -0.01, 22.63], [9.8, 2.53, 22.93], [0.35, 7.6, 22.96], [5.41, 7.61, 22.96], [4.72, 2.49, 22.95], [7.59, 5.06, 23.28], [2.59, 10.07, 23.29], [6.24, 3.5, 24.04], [3.84, 8.47, 24.14], [1.19, 1.47, 23.92], [8.93, 6.63, 24.13], [6.61, 9.02, 24.16], [8.57, 1.11, 24.17], [3.48, 3.9, 24.13], [1.56, 6.18, 24.14], [1.14, 8.9, 24.5], [6.19, 6.25, 24.51], [4.01, 1.1, 24.54], [9.01, 3.89, 24.49], [2.47, 2.41, 25.36], [2.48, 7.62, 25.67], [7.61, 7.57, 25.5], [7.61, 2.57, 25.44], [0.01, 5.42, 25.44], [4.97, 9.58, 25.62], [4.99, 4.78, 25.43], [0.02, 0.27, 25.42], [3.83, 6.12, 26.51], [9.08, 8.89, 26.37], [1.04, 3.82, 26.28], [6.16, 1.02, 26.5], [6.49, 3.9, 26.74], [1.49, 1.08, 26.69], [3.42, 9.02, 26.99], [8.79, 1.62, 26.96], [1.09, 6.62, 26.95], [3.67, 3.36, 26.87], [6.34, 8.43, 26.91], [7.69, 9.99, 27.41], [2.37, 5.03, 27.5], [5.28, 2.46, 27.59], [0.42, 2.46, 27.81], [1.67, 3.81, 29.02], [0.15, 3.56, 49.29], [0.67, 3.75, 48.51], [2.84, 2.39, 48.18], [0.1, 5.08, 47.81], [2.74, 2.12, 47.26], [9.86, 5.8, 47.21], [0.67, 2.36, 47.22], [3.71, 5.72, 47.07], [4.4, 5.04, 46.89], [5.94, 5.81, 46.15], [3.77, 3.36, 46.18], [5.58, 2.55, 45.76], [6.32, 3.19, 45.74], [9.33, 4.91, 45.62], [0.19, 3.24, 45.47], [7.31, 4.7, 45.46], [9.94, 2.55, 44.9], [1.79, 3.37, 44.81], [2.74, 3.47, 44.52], [7.16, 4.76, 44.48], [5.32, 2.33, 44.04], [9.64, 6.06, 44.03], [0.42, 5.94, 43.76], [2.46, 5.02, 43.68], [5.12, 2.16, 43.09], [2.1, 5.71, 43.07], [3.14, 2.28, 43.01], [6.12, 5.73, 42.84], [6.82, 5.06, 42.82], [8.57, 5.89, 42.41], [6.26, 3.37, 42.02], [8.0, 2.51, 41.62], [8.71, 3.19, 41.6], [1.52, 4.8, 41.42], [2.59, 3.17, 41.35], [9.72, 4.7, 41.34], [2.23, 2.5, 40.73], [4.25, 3.37, 40.67], [5.18, 3.49, 40.39], [9.5, 4.8, 40.37], [7.78, 2.26, 39.94], [1.95, 6.03, 39.94], [2.89, 5.9, 39.65], [4.91, 5.05, 39.58], [7.57, 2.16, 38.98], [4.54, 5.72, 38.97], [5.62, 2.27, 38.89], [8.57, 5.73, 38.73], [9.28, 5.06, 38.71], [0.88, 5.89, 38.31], [8.71, 3.37, 37.91], [0.3, 2.51, 37.51], [1.01, 3.19, 37.49], [3.98, 4.8, 37.32], [5.05, 3.17, 37.24], [2.02, 4.7, 37.23], [4.69, 2.5, 36.62], [6.7, 3.37, 36.56], [7.64, 3.49, 36.28], [1.81, 4.8, 36.26], [0.09, 2.26, 35.83], [4.4, 6.03, 35.83], [5.34, 5.9, 35.55], [7.36, 5.05, 35.47], [10.03, 2.16, 34.87], [6.99, 5.72, 34.86], [8.07, 2.27, 34.78], [0.87, 5.73, 34.62], [1.58, 5.06, 34.6], [3.33, 5.89, 34.2], [1.01, 3.37, 33.8], [2.8, 2.57, 33.61], [3.5, 3.25, 33.51], [6.43, 4.85, 33.2], [7.51, 3.25, 33.17], [4.46, 4.69, 33.13], [7.05, 2.56, 32.65], [9.2, 3.49, 32.44], [10.14, 3.65, 32.19], [4.24, 4.86, 32.18], [2.59, 2.11, 32.04], [6.8, 6.09, 31.71], [7.72, 5.96, 31.4], [9.78, 5.0, 31.14], [2.37, 1.96, 31.09], [9.44, 5.76, 30.61], [0.4, 2.28, 30.82], [3.3, 5.84, 30.37], [3.98, 5.15, 30.48], [5.7, 6.07, 30.05], [3.19, 3.4, 30.1], [5.13, 2.55, 29.69], [5.78, 3.29, 29.81], [8.65, 5.07, 28.97], [9.2, 3.16, 29.38], [6.72, 4.66, 29.18], [8.4, 2.63, 29.26], [6.58, 4.57, 28.19], [8.71, 5.92, 27.18], [9.41, 6.58, 27.39], [0.15, 8.63, 49.29], [0.67, 8.83, 48.51], [2.84, 7.46, 48.18], [0.1, 10.16, 47.81], [2.74, 7.2, 47.26], [9.86, 0.72, 47.21], [0.67, 7.44, 47.22], [3.71, 0.65, 47.07], [4.4, 10.11, 46.89], [5.94, 0.73, 46.15], [3.77, 8.44, 46.18], [5.58, 7.62, 45.76], [6.32, 8.27, 45.74], [9.33, 9.98, 45.62], [0.19, 8.31, 45.47], [7.31, 9.78, 45.46], [9.94, 7.63, 44.9], [1.79, 8.45, 44.81], [2.74, 8.54, 44.52], [7.16, 9.84, 44.48], [5.32, 7.4, 44.04], [9.64, 0.98, 44.03], [0.42, 0.87, 43.76], [2.46, 10.09, 43.68], [5.12, 7.24, 43.09], [2.1, 0.63, 43.07], [3.14, 7.35, 43.01], [6.12, 0.66, 42.84], [6.82, 10.13, 42.82], [8.57, 0.82, 42.41], [6.26, 8.44, 42.02], [8.0, 7.58, 41.62], [8.71, 8.26, 41.6], [1.52, 9.88, 41.42], [2.59, 8.25, 41.35], [9.72, 9.78, 41.34], [2.23, 7.58, 40.73], [4.25, 8.44, 40.67], [5.18, 8.57, 40.39], [9.5, 9.87, 40.37], [7.78, 7.34, 39.94], [1.95, 0.96, 39.94], [2.89, 0.83, 39.65], [4.91, 10.12, 39.58], [7.57, 7.24, 38.98], [4.54, 0.65, 38.97], [5.62, 7.35, 38.89], [8.57, 0.66, 38.73], [9.28, 10.13, 38.71], [0.88, 0.82, 38.31], [8.71, 8.44, 37.91], [0.3, 7.58, 37.51], [1.01, 8.26, 37.49], [3.98, 9.88, 37.32], [5.05, 8.25, 37.24], [2.02, 9.78, 37.23], [4.69, 7.58, 36.62], [6.7, 8.44, 36.56], [7.64, 8.57, 36.28], [1.81, 9.87, 36.26], [0.09, 7.34, 35.83], [4.4, 0.96, 35.83], [5.34, 0.83, 35.55], [7.36, 10.12, 35.47], [10.03, 7.24, 34.87], [6.99, 0.65, 34.86], [8.07, 7.35, 34.78], [0.87, 0.66, 34.62], [1.58, 10.13, 34.6], [3.33, 0.82, 34.2], [1.01, 8.44, 33.8], [2.71, 7.54, 33.37], [3.42, 8.22, 33.37], [6.35, 9.81, 33.3], [7.48, 8.25, 33.13], [4.38, 9.7, 33.13], [7.11, 7.54, 32.55], [9.28, 8.18, 32.31], [0.03, 8.41, 32.02], [4.15, 9.72, 32.18], [2.78, 7.73, 30.95], [6.61, 1.07, 31.96], [7.58, 1.02, 31.76], [9.54, 0.51, 32.42], [2.45, 7.43, 30.09], [9.2, 0.93, 31.62], [0.55, 7.19, 30.42], [3.24, 0.49, 30.43], [3.94, 9.98, 30.24], [5.62, 0.7, 30.39], [3.67, 8.53, 28.79], [5.47, 7.77, 29.23], [5.83, 7.8, 28.28], [9.33, 9.72, 30.27], [9.52, 8.17, 29.17], [7.21, 9.93, 29.5], [9.87, 8.33, 28.27], [6.78, 9.02, 29.51], [0.46, 0.79, 29.3], [1.2, 0.32, 28.9]], "largest_force_eV_per_A": 0.048}, "notes_on_the_results": {"warnings": ["Alone, the slab of In₂O₃ has states deep in its gap, as a face that isn't fully reconstructed does. Its bare levels, the dipole and the work may therefore be far from a real surface's, and so may the line-up where the crystals hardly bond.", "ZnO₂H₂'s bare levels, and so the dipole, are those of its partly filled plane, and may be far from a real surface's. So may the line-up, where the crystals hardly bond.", "The joined cell has rearranged, moving an atom of O in ZnO₂H₂ by 2.1 Å, and another search could end elsewhere.", "Alone, the slab of In₂O₃ has rearranged, moving an atom of O by 2.9 Å. Its bare levels are that slab's, and the work is measured against it.", "The method joins the film to the table's slab again only where under 0.5 J/m² of work is left, so this joined cell is the search's own, and may not be the lowest. A lower one would have a higher work, and could have another line-up and dipole.", "The comparison with measurements had each search's own bare slabs and joined cell, so it doesn't test a work that is found this way."]}, "run_times": ["structure search with the learned potential PET-MAD and D3 (360 atoms): 3,643 s on 16 vCPUs (AMD EPYC).", "r²SCAN+rVV10 potentials and edges of a bulk crystal in our DFT code, 2 runs (20 to 40 atoms): 7 to 42 s each on 16 vCPUs (AMD EPYC, Intel Xeon).", "HSE06 band edges of a bulk crystal in our DFT code (40 atoms): 15 s on 60 vCPUs (AMD EPYC).", "HSE06 band edges of a bulk crystal in our DFT code (20 atoms): 19 s on 16 vCPUs (AMD EPYC).", "r²SCAN+rVV10 relaxation of a slab in our DFT code, 5 runs (160 to 360 atoms): 160 to 2,073 s each on 16 vCPUs (AMD EPYC, Intel Xeon).", "r²SCAN+rVV10 single point of a slab in our DFT code, 5 runs (160 to 360 atoms): 59 to 421 s each on 16 vCPUs (AMD EPYC, Intel Xeon).", "r²SCAN+rVV10 single point of the table's slab in our DFT code (160 atoms): 185 s on 16 vCPUs (Intel Xeon).", "HSE06 band edges of In₂O₃, at listed points and over the zone, in our DFT code (40 atoms): 23 s on 16 vCPUs (Intel Xeon).", "HSE06 band edges of ZnO₂H₂, at listed points and over the zone, in our DFT code (20 atoms): 11 s on 16 vCPUs (AMD EPYC)."]}